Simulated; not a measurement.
{"material": "R-3m ScAlCO(01-12) on R-3 TiNb₃O₆(11-20)", "family": "junctions of semiconductors and insulators", "design": {"substrate": "TiNb3O6", "film": "ScAlCO", "fit": 1}, "method": "One abrupt interface between two stoichiometric slabs in vacuum, at 0 K, with the film strained to the substrate. Indices are on the axes of each space group's standard setting. Each crystal was relaxed beforehand in r²SCAN+rVV10 in VASP. The learned potential PET-MAD ranked its faces and endings, and with D3 chose the arrangement, and but for magnetic metals and some other magnets set the film's thinning and inner displacements and each slab's far face, which DFT holds as they are. r²SCAN+rVV10 in our DFT code (PAW, 480 eV, dipole correction) relaxed up to 6 Å on each side of the interface, and the same atoms of each slab alone, for up to three pairs of endings. The values are those of the pair with the highest work of separation less the cost of its two cuts, which is the potential's less what the bare slabs gain in DFT. Band edges are those of the unstrained bulk crystals in HSE06, plus any spin–orbit shift from r²SCAN in VASP, lined up by the atoms' potentials in each slab's middle, and followed to the interface along any field there.", "check_against_measurements": {"summary": "The valence offsets were compared with published measurements on 103 pairs, whatever face was measured, and the conduction offsets on 40, many of them derived from measured gaps. They were 0.91 and 0.93 eV off (root mean square). Half of the valence offsets were within 0.38 eV, but 19 missed by over 1 eV, and the worst by 3.9 eV. Sorted afterwards, those with a face that is said to be made neutral by a partly filled plane, or with a warning of a field, did no better than predicting no change, and those with a gap of over 6 eV were about 1.2 eV off. The work and the dipole are unchecked. About a fifth of the library was added after this comparison: most of its magnets, ordered alloys and semimetals, every crystal of over 24 atoms, and those with Pr, Nd or a noble gas.", "properties": {"valence offset": {"bar": "missed, with a mean error in a change of 0.92 eV, against a bar of 0.35 and 1.76 for predicting no change", "least_change_taken_as_resolved": "0.95 eV"}, "conduction offset": {"bar": "missed, with a mean error in a change of 0.70 eV, against a bar of 0.35 and 1.42 for predicting no change", "least_change_taken_as_resolved": "0.95 eV"}}}, "known_limit": "Our DFT code often warns that a k-mesh, which is shifted off Γ, lacks the crystal's symmetry. For 107 bulk crystals with that warning, the HSE06 gaps were within 0.1 eV of VASP's. Its effect on the slabs is untested.", "warnings": ["Nothing tests how far the two crystals would react in time, or whether this interface could be grown. Other faces, endings or oxygen contents can give very different values."], "caution": "Some of these results are doubtful; see the notes after them.", "substrate": {"formula": "TiNb3O6", "space_group": "R-3", "lattice_lengths_A": [7.904, 7.904, 14.392], "face": "(11-20)", "cells_in_the_ending": 1, "outer_planes_before_relaxing": "O, O at 0.3 Å, NbO at 1.1 Å, Nb₂O at 1.9 Å (the cut goes through a plane of NbO₃, and leaves it partly filled, with O)", "on_the_relaxed_bare_face": "each element's outermost atom lies at a depth of 0.0 Å for O, 0.9 Å for Nb and 2.7 Å for Ti", "hse06_gap_eV": 1.35, "r2scan_rvv10_gap_without_spin_orbit_coupling_eV": 0.72, "spin_orbit_coupling_included": true, "bare_ionisation_energy_eV": 5.55, "bare_electron_affinity_eV": 4.2}, "film": {"formula": "ScAlCO", "space_group": "R-3m", "lattice_lengths_A": [3.268, 3.268, 30.049], "face": "(01-12)", "cells_in_the_ending": 1, "outer_planes_before_relaxing": "Al, O at 0.3 Å, C at 0.8 Å, Sc₂ at 1.5 Å (the cut goes through a plane of Al₂O, and leaves it partly filled, with Al)", "on_the_relaxed_bare_face": "each element's outermost atom lies at a depth of 0.0 Å for Al, 0.1 Å for O, 0.4 Å for C and 1.1 Å for Sc", "note": "The lattice lengths are the unstrained crystal's, and the bare levels the strained film's.", "hse06_gap_eV": 1.17, "r2scan_rvv10_gap_without_spin_orbit_coupling_eV": 0.6, "spin_orbit_coupling_included": false, "bare_ionisation_energy_eV": 3.62, "bare_electron_affinity_eV": 2.45}, "fit": "2 cells of ScAlCO(01-12) on 1 of TiNb₃O₆(11-20), with [2-1-10] along [1-10-1], in 65.7 Å² and 248 atoms; the film is strained by +2.5% and −3.8% in the plane and +0.8% along its normal", "values": {"valence_offset_eV": 0.94, "conduction_offset_eV": 0.76, "work_of_separation_J_per_m2": 1.02, "shortest_distance_across_A": 2.02, "interface_dipole_eV": -0.98, "alignment": "staggered (type II), with the lower conduction edge in TiNb₃O₆ and the higher valence edge in ScAlCO"}, "standard_errors": {"valence_offset_eV": 0.2, "conduction_offset_eV": 0.2, "interface_dipole_eV": 0.2}, "definitions": {"valence_offset_eV": "The film's valence edge less the substrate's.", "conduction_offset_eV": "The film's conduction edge less the substrate's.", "work_of_separation_J_per_m2": "The energy to part the interface into two relaxed slabs, with the film still strained.", "shortest_distance_across_A": "The shortest distance between an atom of the substrate and one of the film.", "interface_dipole_eV": "How far joining raises the film's levels against the substrate's, from where a common vacuum level puts them.", "standard_errors": "Rough allowances for tied endings, a field in a slab, charge in r²SCAN's bands or a semimetal's gap on the k-mesh. They aren't statistical, and leave out the method's own error."}, "search": ["the learned potential PET-MAD, with D3's dispersion, relaxed 32 placings, and has a work of separation of 1.24 J/m² for this one", "TiNb₃O₆ ends, before relaxing and in one cell of its face, in O, O at 0.3 Å, NbO at 1.1 Å, Nb₂O at 1.9 Å (the cut goes through a plane of NbO₃, and leaves it partly filled, with O)", "ScAlCO ends, before relaxing and in one cell of its face, in Al, O at 0.3 Å, C at 0.8 Å, Sc₂ at 1.5 Å (the cut goes through a plane of Al₂O, and leaves it partly filled, with Al)"], "other_endings": [], "bonding": "shortest distance across 2.02 Å (Sc–O, the film's atom first); contacts within 1.17 times their covalent radii and 0.7 Å of both atoms' shortest: Sc–O 4.6 per nm² at 2.02–2.32 Å, O–Nb 1.5 per nm² at 2.31 Å, Sc–Nb 1.5 per nm² at 3.49 Å", "structure": {"cell_A": [[6.621, 0.0, 0.0], [-2.814, 9.919, 0.0], [0.0, 0.0, 60.48]], "symbols": "O O Nb O Nb O Nb O O Ti Ti O O Nb O Nb O O O Nb Nb O O O Nb O Nb O O Ti Ti O O Nb O Nb O O O Nb Nb O O O Nb O Nb O O Ti Ti O O Nb O Nb O O O Nb Nb O O O Nb O Nb O O Ti Ti O O Nb O Nb O O O Nb Nb O O O Nb O Nb O O Ti Ti O O Nb O Nb O O O Nb Nb O O O Nb O Nb O O Ti Ti O O Nb O Nb O Nb O O Al O C Sc Sc C O Al Al O C Sc Sc C O Al Al O C Sc Sc C O Al Al O C Sc Sc C O Al Al O C Sc Sc C O Al Al O C Sc Sc C O Al Al O C Sc Sc C O Al Al O C Sc Sc C O Al Al O C Sc Sc C O Al Al O C Sc Sc C O Al Al O C Sc Sc C O Al Al O C Sc Sc C O Al Al O C Sc Sc C O Al Al O C Sc Sc C O Al Al O C Sc Sc C O Al Al O C Sc Sc C O Al", "substrate_atoms": 120, "positions_from_the_learned_potential_A": [[2.51, 0.91, 6.77], [1.62, 8.69, 7.04], [-0.18, 9.09, 7.65], [5.28, 1.69, 7.94], [3.21, 1.74, 8.36], [-2.18, 9.15, 8.41], [2.32, 9.61, 8.58], [-0.49, 7.22, 8.73], [1.32, 2.23, 9.03], [4.43, 7.4, 9.57], [-0.49, 2.44, 9.5], [2.55, 7.8, 9.62], [4.14, 2.78, 9.99], [1.52, 0.35, 10.0], [6.0, 0.8, 10.38], [0.63, 8.17, 10.25], [4.38, 5.82, 10.57], [-1.42, 8.4, 10.96], [-0.23, 3.73, 10.87], [3.98, 0.87, 10.99], [4.49, 4.09, 11.68], [2.09, 1.29, 11.72], [0.54, 6.53, 11.78], [1.3, 9.05, 12.05], [-1.51, 6.7, 12.39], [2.55, 4.13, 12.37], [0.43, 4.65, 12.61], [4.38, 2.22, 12.71], [3.19, 7.09, 12.96], [2.36, 2.25, 13.31], [1.44, 7.67, 13.31], [0.61, 2.82, 13.66], [-0.58, 7.71, 13.91], [3.38, 5.27, 14.0], [1.25, 5.79, 14.24], [5.33, 3.22, 14.26], [2.5, 0.84, 14.54], [3.27, 3.38, 14.84], [1.72, 8.64, 14.89], [-0.7, 5.84, 14.94], [-0.21, 9.04, 15.63], [3.99, 6.24, 15.68], [5.25, 1.58, 15.73], [-0.6, 4.12, 16.03], [3.2, 1.74, 16.31], [-2.16, 9.09, 16.33], [2.33, 9.61, 16.57], [-0.33, 7.17, 16.66], [1.29, 2.13, 16.91], [4.27, 7.21, 17.26], [-0.46, 2.71, 17.26], [2.52, 7.78, 17.61], [4.14, 2.75, 17.86], [1.47, 0.31, 17.95], [5.96, 0.83, 18.19], [0.61, 8.18, 18.21], [4.4, 5.8, 18.49], [-1.44, 8.34, 18.79], [-0.18, 3.68, 18.84], [4.02, 0.88, 18.9], [4.51, 4.08, 19.58], [2.08, 1.28, 19.63], [0.53, 6.54, 19.68], [1.31, 9.08, 19.98], [-1.52, 6.7, 20.27], [2.56, 4.13, 20.28], [0.43, 4.65, 20.52], [4.39, 2.21, 20.62], [3.19, 7.09, 20.86], [2.36, 2.25, 21.21], [1.44, 7.67, 21.21], [0.61, 2.82, 21.56], [-0.58, 7.71, 21.81], [3.38, 5.27, 21.9], [1.25, 5.79, 22.15], [5.33, 3.22, 22.16], [2.5, 0.84, 22.44], [3.27, 3.38, 22.74], [1.72, 8.64, 22.79], [-0.7, 5.84, 22.85], [-0.21, 9.04, 23.53], [3.99, 6.24, 23.58], [5.25, 1.58, 23.64], [-0.6, 4.12, 23.93], [3.2, 1.74, 24.22], [-2.16, 9.09, 24.23], [2.33, 9.61, 24.48], [-0.33, 7.17, 24.57], [1.29, 2.13, 24.82], [4.27, 7.21, 25.16], [-0.46, 2.71, 25.16], [2.53, 7.8, 25.52], [4.14, 2.75, 25.77], [1.47, 0.31, 25.87], [5.96, 0.83, 26.1], [0.61, 8.19, 26.08], [4.45, 5.8, 26.39], [-1.44, 8.34, 26.7], [-0.19, 3.64, 26.75], [4.01, 0.88, 26.81], [4.54, 4.08, 27.48], [2.09, 1.27, 27.6], [0.59, 6.44, 27.46], [1.35, 9.09, 27.91], [-1.46, 6.7, 28.18], [2.54, 4.17, 28.09], [0.42, 4.59, 28.45], [4.33, 2.15, 28.54], [3.24, 7.1, 28.78], [2.34, 2.53, 28.99], [1.36, 7.48, 28.84], [0.54, 2.71, 29.43], [-0.38, 7.6, 29.63], [3.49, 5.31, 29.84], [1.36, 5.74, 30.07], [5.26, 3.16, 30.08], [3.16, 3.43, 30.69], [-0.54, 5.71, 30.86], [4.26, 6.35, 31.3], [-0.47, 3.91, 31.72], [-0.37, 1.33, 53.71], [3.37, 9.48, 53.64], [1.29, 2.19, 53.26], [-1.62, 8.82, 52.56], [3.04, 3.92, 52.57], [4.76, 5.32, 51.9], [3.3, 8.0, 51.46], [1.32, 1.92, 51.22], [3.13, 6.23, 51.14], [1.2, 0.12, 50.9], [3.0, 2.76, 50.47], [3.33, 9.25, 49.77], [4.73, 4.37, 49.78], [3.14, 5.94, 49.11], [-1.66, 8.53, 48.67], [-0.3, 2.44, 48.46], [-1.8, 6.77, 48.32], [6.18, 0.66, 48.1], [4.68, 3.27, 47.65], [-1.62, 9.82, 46.99], [3.1, 4.86, 46.99], [-1.8, 6.44, 46.33], [3.32, 9.05, 45.88], [4.69, 2.95, 45.65], [3.19, 7.28, 45.52], [1.24, 1.17, 45.3], [3.05, 3.78, 44.85], [6.18, 0.41, 44.19], [4.78, 5.37, 44.19], [3.19, 6.95, 43.52], [-1.62, 9.56, 43.07], [3.06, 3.46, 42.85], [-1.75, 7.79, 42.72], [-0.39, 1.68, 42.5], [4.74, 4.29, 42.05], [1.24, 0.92, 41.38], [3.15, 5.88, 41.38], [-1.75, 7.46, 40.72], [6.19, 0.15, 40.27], [4.74, 3.97, 40.05], [-0.07, 8.3, 39.92], [1.29, 2.19, 39.69], [3.11, 4.8, 39.24], [-0.39, 1.43, 38.58], [-1.79, 6.39, 38.58], [-0.07, 7.97, 37.92], [1.25, 0.66, 37.47], [3.11, 4.47, 37.26], [-1.7, 8.82, 37.12], [-0.33, 2.71, 36.91], [4.8, 5.3, 36.47], [1.32, 1.98, 35.76], [3.19, 6.87, 35.82], [-1.69, 8.5, 35.14], [6.24, 1.19, 34.74], [4.79, 4.98, 34.45], [-0.01, 9.34, 34.36], [4.65, 3.23, 34.05], [3.13, 5.89, 33.81], [2.96, 2.66, 32.75], [-1.82, 7.33, 33.08], [0.05, 8.94, 32.35], [1.36, 1.63, 31.94], [-1.58, 9.82, 31.89], [2.94, 1.33, 53.71], [0.06, 9.48, 53.64], [4.6, 2.19, 53.26], [1.69, 8.82, 52.56], [-0.27, 3.92, 52.57], [1.45, 5.32, 51.9], [-0.01, 8.0, 51.46], [4.63, 1.92, 51.22], [-0.18, 6.23, 51.14], [4.51, 0.12, 50.9], [-0.31, 2.76, 50.47], [0.02, 9.25, 49.77], [1.42, 4.37, 49.78], [-0.17, 5.94, 49.11], [1.65, 8.53, 48.67], [3.01, 2.44, 48.46], [1.51, 6.77, 48.32], [2.87, 0.66, 48.1], [1.37, 3.27, 47.65], [1.69, 9.82, 46.99], [-0.21, 4.86, 46.99], [1.51, 6.44, 46.33], [0.01, 9.05, 45.88], [1.38, 2.95, 45.65], [-0.12, 7.28, 45.52], [4.55, 1.17, 45.3], [-0.26, 3.78, 44.85], [2.87, 0.41, 44.19], [1.47, 5.37, 44.19], [-0.12, 6.95, 43.52], [1.69, 9.56, 43.07], [-0.25, 3.46, 42.85], [1.56, 7.79, 42.72], [2.92, 1.68, 42.5], [1.42, 4.29, 42.05], [4.56, 0.92, 41.38], [-0.16, 5.88, 41.38], [1.56, 7.46, 40.72], [2.88, 0.15, 40.27], [1.43, 3.97, 40.05], [3.24, 8.3, 39.92], [4.6, 2.19, 39.69], [-0.21, 4.8, 39.24], [2.93, 1.43, 38.58], [1.52, 6.39, 38.58], [3.24, 7.97, 37.92], [4.56, 0.66, 37.47], [-0.2, 4.46, 37.27], [1.61, 8.82, 37.12], [2.97, 2.71, 36.9], [1.46, 5.3, 36.48], [4.58, 1.99, 35.74], [-0.12, 6.89, 35.8], [1.62, 8.48, 35.13], [2.94, 1.2, 34.62], [1.47, 4.99, 34.46], [3.3, 9.34, 34.41], [1.35, 3.25, 34.06], [-0.14, 5.97, 33.65], [-0.29, 2.37, 32.98], [1.59, 7.33, 33.07], [3.34, 9.05, 32.4], [4.67, 1.67, 31.79], [1.69, 9.85, 31.9]], "relaxed_positions_A": [[2.51, 0.91, 6.77], [1.62, 8.69, 7.04], [-0.18, 9.09, 7.65], [5.28, 1.69, 7.94], [3.21, 1.74, 8.36], [-2.18, 9.15, 8.41], [2.32, 9.61, 8.58], [-0.49, 7.22, 8.73], [1.32, 2.23, 9.03], [4.43, 7.4, 9.57], [-0.49, 2.44, 9.5], [2.55, 7.8, 9.62], [4.14, 2.78, 9.99], [1.52, 0.35, 10.0], [6.0, 0.8, 10.38], [0.63, 8.17, 10.25], [4.38, 5.82, 10.57], [-1.42, 8.4, 10.96], [-0.23, 3.73, 10.87], [3.98, 0.87, 10.99], [4.49, 4.09, 11.68], [2.09, 1.29, 11.72], [0.54, 6.53, 11.78], [1.3, 9.05, 12.05], [-1.51, 6.7, 12.39], [2.55, 4.13, 12.37], [0.43, 4.65, 12.61], [4.38, 2.22, 12.71], [3.19, 7.09, 12.96], [2.36, 2.25, 13.31], [1.44, 7.67, 13.31], [0.61, 2.82, 13.66], [-0.58, 7.71, 13.91], [3.38, 5.27, 14.0], [1.25, 5.79, 14.24], [5.33, 3.22, 14.26], [2.5, 0.84, 14.54], [3.27, 3.38, 14.84], [1.72, 8.64, 14.89], [-0.7, 5.84, 14.94], [-0.21, 9.04, 15.63], [3.99, 6.24, 15.68], [5.25, 1.58, 15.73], [-0.6, 4.12, 16.03], [3.2, 1.74, 16.31], [-2.16, 9.09, 16.33], [2.33, 9.61, 16.57], [-0.33, 7.17, 16.66], [1.29, 2.13, 16.91], [4.27, 7.21, 17.26], [-0.46, 2.71, 17.26], [2.52, 7.78, 17.61], [4.14, 2.75, 17.86], [1.47, 0.31, 17.95], [5.96, 0.83, 18.19], [0.61, 8.18, 18.21], [4.4, 5.8, 18.49], [-1.44, 8.34, 18.79], [-0.18, 3.68, 18.84], [4.02, 0.88, 18.9], [4.51, 4.08, 19.58], [2.08, 1.28, 19.63], [0.53, 6.54, 19.68], [1.31, 9.08, 19.98], [-1.52, 6.7, 20.27], [2.56, 4.13, 20.28], [0.43, 4.65, 20.52], [4.39, 2.21, 20.62], [3.19, 7.09, 20.86], [2.36, 2.25, 21.21], [1.44, 7.67, 21.21], [0.61, 2.82, 21.56], [-0.58, 7.71, 21.81], [3.38, 5.27, 21.9], [1.25, 5.79, 22.15], [5.33, 3.22, 22.16], [2.5, 0.84, 22.44], [3.27, 3.38, 22.74], [1.72, 8.64, 22.79], [-0.7, 5.84, 22.85], [-0.21, 9.04, 23.53], [3.99, 6.24, 23.58], [5.25, 1.58, 23.64], [-0.6, 4.12, 23.93], [3.2, 1.74, 24.22], [-2.16, 9.09, 24.23], [2.33, 9.61, 24.48], [-0.33, 7.17, 24.57], [1.29, 2.13, 24.82], [4.27, 7.21, 25.16], [-0.46, 2.71, 25.16], [2.53, 7.79, 25.52], [4.14, 2.75, 25.76], [1.47, 0.31, 25.86], [5.96, 0.83, 26.1], [0.61, 8.18, 26.09], [4.43, 5.8, 26.39], [-1.44, 8.35, 26.7], [-0.19, 3.66, 26.75], [4.01, 0.88, 26.81], [4.53, 4.08, 27.48], [2.1, 1.25, 27.6], [0.61, 6.47, 27.49], [1.34, 9.09, 27.89], [-1.48, 6.7, 28.17], [2.52, 4.11, 28.11], [0.42, 4.6, 28.44], [4.33, 2.19, 28.53], [3.25, 7.12, 28.79], [2.3, 2.49, 29.02], [1.36, 7.51, 28.88], [0.52, 2.73, 29.42], [-0.36, 7.62, 29.63], [3.49, 5.34, 29.84], [1.37, 5.75, 30.01], [5.23, 3.18, 30.11], [3.17, 3.43, 30.64], [-0.54, 5.72, 30.83], [4.27, 6.34, 31.32], [-0.48, 3.94, 31.71], [-0.36, 1.35, 53.73], [3.39, 9.5, 53.65], [1.3, 2.21, 53.27], [-1.6, 8.84, 52.58], [3.06, 3.94, 52.58], [4.77, 5.34, 51.91], [3.32, 8.02, 51.48], [1.34, 1.94, 51.23], [3.14, 6.25, 51.16], [1.22, 0.14, 50.92], [3.01, 2.78, 50.49], [3.34, 9.27, 49.78], [4.74, 4.39, 49.79], [3.15, 5.96, 49.13], [-1.65, 8.55, 48.69], [-0.29, 2.46, 48.47], [-1.79, 6.79, 48.34], [6.19, 0.68, 48.12], [4.7, 3.29, 47.67], [-1.61, 9.84, 47.0], [3.11, 4.88, 47.0], [-1.79, 6.46, 46.34], [3.34, 9.07, 45.89], [4.7, 2.97, 45.67], [3.2, 7.3, 45.54], [1.25, 1.19, 45.31], [3.07, 3.8, 44.86], [6.2, 0.43, 44.2], [4.79, 5.39, 44.2], [3.2, 6.97, 43.54], [-1.6, 9.58, 43.09], [3.07, 3.48, 42.87], [-1.74, 7.81, 42.73], [-0.38, 1.7, 42.51], [4.75, 4.31, 42.06], [1.26, 0.94, 41.4], [3.16, 5.9, 41.4], [-1.74, 7.48, 40.73], [6.2, 0.17, 40.28], [4.75, 3.99, 40.06], [-0.06, 8.32, 39.93], [1.3, 2.21, 39.71], [3.12, 4.82, 39.26], [-0.37, 1.45, 38.59], [-1.78, 6.41, 38.59], [-0.06, 7.99, 37.93], [1.26, 0.68, 37.48], [3.12, 4.48, 37.27], [-1.69, 8.85, 37.14], [-0.32, 2.72, 36.91], [4.81, 5.33, 36.48], [1.32, 1.96, 35.77], [3.2, 6.89, 35.83], [-1.68, 8.52, 35.15], [6.25, 1.2, 34.74], [4.81, 4.98, 34.47], [0.01, 9.36, 34.36], [4.67, 3.23, 34.08], [3.14, 5.87, 33.81], [2.97, 2.68, 32.83], [-1.81, 7.34, 33.07], [0.07, 8.96, 32.34], [1.39, 1.67, 31.95], [-1.55, 9.85, 31.89], [2.95, 1.35, 53.73], [0.08, 9.5, 53.65], [4.61, 2.21, 53.27], [1.71, 8.84, 52.58], [-0.25, 3.94, 52.58], [1.46, 5.34, 51.91], [0.01, 8.02, 51.48], [4.65, 1.94, 51.23], [-0.17, 6.25, 51.16], [4.53, 0.14, 50.92], [-0.3, 2.78, 50.49], [0.03, 9.27, 49.78], [1.43, 4.39, 49.79], [-0.16, 5.96, 49.13], [1.66, 8.55, 48.69], [3.02, 2.46, 48.47], [1.52, 6.79, 48.34], [2.88, 0.68, 48.12], [1.39, 3.29, 47.67], [1.7, 9.84, 47.0], [-0.2, 4.88, 47.0], [1.52, 6.46, 46.34], [0.03, 9.07, 45.89], [1.39, 2.97, 45.67], [-0.11, 7.3, 45.54], [4.56, 1.19, 45.31], [-0.24, 3.8, 44.86], [2.89, 0.43, 44.2], [1.48, 5.39, 44.2], [-0.11, 6.97, 43.54], [1.71, 9.58, 43.09], [-0.24, 3.48, 42.87], [1.57, 7.81, 42.73], [2.93, 1.7, 42.51], [1.44, 4.31, 42.06], [4.57, 0.94, 41.4], [-0.15, 5.9, 41.4], [1.57, 7.48, 40.73], [2.89, 0.17, 40.28], [1.44, 3.99, 40.06], [3.25, 8.32, 39.93], [4.61, 2.21, 39.71], [-0.19, 4.82, 39.26], [2.94, 1.45, 38.59], [1.53, 6.41, 38.59], [3.26, 7.99, 37.93], [4.57, 0.68, 37.48], [-0.19, 4.47, 37.28], [1.62, 8.84, 37.13], [2.98, 2.72, 36.9], [1.47, 5.34, 36.49], [4.6, 1.99, 35.77], [-0.11, 6.91, 35.82], [1.63, 8.49, 35.14], [2.95, 1.23, 34.61], [1.47, 5.0, 34.48], [3.31, 9.35, 34.4], [1.34, 3.25, 34.09], [-0.14, 5.98, 33.68], [-0.28, 2.39, 32.99], [1.57, 7.33, 33.09], [3.37, 9.08, 32.39], [4.66, 1.71, 31.79], [1.71, 9.87, 31.9]], "largest_force_eV_per_A": 0.029}, "notes_on_the_results": {"warnings": ["TiNb₃O₆'s bare levels, and so the dipole, are those of its partly filled plane, and may be far from a real surface's. So may the line-up, where the crystals hardly bond.", "In the slab of ScAlCO, the elements' potentials have shifted from the bulk's by amounts that differ by 0.26 eV, and their mean places its edges.", "ScAlCO's bare levels, and so the dipole, are those of its partly filled plane, and may be far from a real surface's. So may the line-up, where the crystals hardly bond.", "In r²SCAN's narrower gaps the two crystals' bands overlap, so charge that passes between them may make the offsets too small."]}, "run_times": ["structure search with the learned potential PET-MAD and D3 (248 atoms): 432 s on 16 vCPUs (AMD EPYC).", "r²SCAN+rVV10 potentials and edges of a bulk crystal in our DFT code, 2 runs (8 to 20 atoms): 5 to 7 s each on 16 vCPUs (AMD EPYC).", "HSE06 band edges of a bulk crystal in our DFT code (20 atoms): 40 s on 60 vCPUs (AMD EPYC).", "HSE06 band edges of a bulk crystal in our DFT code (8 atoms): 6 s on 16 vCPUs (AMD EPYC).", "r²SCAN+rVV10 relaxation of a slab in our DFT code, 3 runs (120 to 248 atoms): 142 to 1,254 s each on 16 vCPUs (AMD EPYC).", "r²SCAN+rVV10 single point of a slab in our DFT code, 3 runs (120 to 248 atoms): 58 to 778 s each on 16 vCPUs (AMD EPYC, Intel Xeon)."]}